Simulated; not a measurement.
{"formula": "V5Ga4", "space_group": "P6_3/mcm", "property": "magnetic ordering temperature, exchange couplings and magnons", "method": {"name": "r²SCAN linear response, with a classical Monte Carlo", "program": "The DFT code and UppASD 6.0.2"}, "notes": ["The spins are turned slightly, with all the electrons free to relax, and the energy is mapped on E = −Σ J e·e over pairs of unit vectors, so a positive J favours parallel spins.", "The response is on a k-mesh of 490 points, with 192 empty bands and a smearing of 0.1 eV.", "The model leaves out anisotropy, which can hold a collinear order against a small gain.", "The Curie–Weiss temperature is much rougher than an ordering temperature, and can have the wrong sign where couplings compete.", "A coupling's neighbours are the number of such pairs that an atom of its first site has, on average.", "An element's sites are numbered as they come in the structure.", "The remaining notes are on the crystal's structure and ground state.", "r²SCAN can give a metal moments that are too large, or that the real one lacks, and can choose the wrong order."], "caution": "Some of these results are doubtful; see the notes after them.", "structure": {"cell": {"a": 7.592, "c": 5.16}, "sites": [["V", "4d", "1/3", "2/3", 0], ["V", "6g", 0.2838, 0, 0.25], ["Ga", "2b", 0, 0, 0], ["Ga", "6g", 0.6153, 0, 0.25]], "relaxed_in": "r²SCAN", "starting_structure": "a guess, made by putting other elements into another crystal's structure, and relaxing or resizing it with learned potentials"}, "values": {"neel_temperature_K": null, "mean_field_temperature_K": null, "curie_weiss_temperature_K": -1780, "model_keeps_the_order": false, "magnon_bandwidth_meV": null, "mean_spins_with_what_they_induce_μB": {"V1": 1.39, "V2": 1.41}, "chief_couplings": [{"pair": "V1–V1", "distance_Å": 2.58, "neighbours": 2, "spins": "opposed", "J_meV": -94.3}, {"pair": "V1–V1", "distance_Å": 5.16, "neighbours": 2, "spins": "parallel", "J_meV": 9.1}, {"pair": "V1–V2", "distance_Å": 3.03, "neighbours": 3, "spins": "opposed", "J_meV": -60.6}, {"pair": "V1–V2", "distance_Å": 3.03, "neighbours": 3, "spins": "parallel", "J_meV": -31.1}, {"pair": "V1–V2", "distance_Å": 4.74, "neighbours": 6, "spins": "half opposed", "J_meV": -4.4}, {"pair": "V2–V2", "distance_Å": 3.36, "neighbours": 4, "spins": "opposed", "J_meV": -32.3}, {"pair": "V2–V2", "distance_Å": 3.73, "neighbours": 2, "spins": "parallel", "J_meV": 3.3}, {"pair": "V2–V2", "distance_Å": 4.18, "neighbours": 2, "spins": "opposed", "J_meV": 21.0}, {"pair": "V2–V2", "distance_Å": 5.02, "neighbours": 2, "spins": "opposed", "J_meV": -22.0}]}, "ground_state": {"method": "r²SCAN", "program": "dft", "energy_above_hull_meV_per_atom": 43, "magnetic_order": "antiferromagnetic"}, "notes_on_the_results": {"notes": ["In this calculation it is a metal.", "All of one atom's couplings add up to: V1 +354, V2 +161 meV. In such a sum each counts as positive where it favours this order. The model fades them out between 7 and 14 Å, and each sum is of the faded ones, though the chief couplings are given whole. Pairs that the crystal's symmetry relates have different couplings in this order, which no Heisenberg model on a rigid lattice would give. One cause may be that the order strains the cell, so that the pairs' lengths differ from those listed by up to 0.07 Å. The couplings are therefore averaged, and then add up to: V1 +270, V2 +105 meV. In the model, parallel spins lie 316 meV per spin above this order, with the structure held.", "Cooled in UppASD, the model ends in a spiral or canted state, 30 meV per spin below this order. That gain is 25.8% of the cooled state's energy. In that state the V1–V2 pairs at 3.03 Å that are opposed in this order have a mean cosine of 0.00, and the V1–V2 pairs at 3.03 Å that are parallel in this order have a mean cosine of 0.00. That is for the averaged couplings. With those that were calculated, a small turn lowers this order's energy markedly, so a canted state or another order may lie lower.", "In a classical Monte Carlo (UppASD) the cooled state orders at 488 K, against 1050 K in mean field. Since that state isn't the collinear order that was calculated, neither of its temperatures is given as a value. Couplings from small turns may not hold so far from the calculated order, so they suggest only that turning some spins would lower it.", "The remaining notes are on the crystal's structure and ground state.", "In its magnetic order, a distortion shifts atoms by up to 0.05 Å, which is averaged out in the structure that is given."]}, "run_times": {"this_property": ["r²SCAN single point (18 atoms, 96 k-points, spin-polarised, light settings): 36 s on 4 vCPUs (Intel Xeon).", "r²SCAN single point with exchange couplings (18 atoms, 490 k-points, spin-polarised): 95 min on 16 vCPUs (AMD EPYC).", "UppASD, classical Heisenberg Monte Carlo temperature scan with the model's ground state (10 spins and 2,270 couplings per cell, supercells of some thousands of spins): 42 s on 16 vCPUs (AMD EPYC).", "Together these used 26 vCPU-hours."]}}